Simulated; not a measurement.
{"series": "Pairs of a vacancy of O with a defect on a site of Al in α-Al2O3, at the charge +2", "what_changes": "the partner", "about": "These values are gathered from the members' own records, and the series may have further members that aren't given here. A pair of members is compared in the methods that have both. The methods disagree on it if two put it in opposite orders, each by more than any stated margin, and it's otherwise too close to tell if one is within that margin. Signs are counted likewise. A percentage is null where the mean size is within the margin. Agreement between methods doesn't show that they're right.", "quantities": [{"quantity": "the relaxation volume with the Fermi level tied to the conduction band's edge, in Å³", "methods_and_checks": ["Plane-wave PAW DFT, from supercells' stresses, with each method on its own lattice. Against measurements, and as a share of their mean size, HSE06 missed the volumes of 12 dopants in Si, Ge, GaAs and diamond by 20% on average, the pressure shifts of 16 levels in Si, Ge, GaAs and InP by 19%, and the traceless dipoles of 6 defects in Si and diamond by 26%, with every clear sign right. Most of those levels' shifts are largely the band's own. No other host was checked, and so no oxide or nitride."], "members": [{"member": "Ga on a site of Al", "HSE06": 22.9, "DD-r²SCAN": 22.1, "r²SCAN": 22.4}, {"member": "La on a site of Al", "HSE06": 32.0, "DD-r²SCAN": 31.4, "r²SCAN": 31.7}, {"member": "Y on a site of Al", "HSE06": 28.9, "DD-r²SCAN": 28.1, "r²SCAN": 28.4}], "agreement": {"margin": 0.7, "all methods": {"on_each_member's_sign": {"agree": 3, "disagree": 0}, "on_each_pair's_order": {"agree": 3, "disagree": 0}}, "DD-r²SCAN against HSE06": {"on_each_member's_sign": {"agree": 3, "disagree": 0}, "on_each_pair's_order": {"agree": 3, "disagree": 0}, "mean_difference": -0.733, "mean_absolute_difference_as_percent_of_the_mean_size": 2.6, "mean_absolute_difference_in_changes_between_members_as_percent_of_their_mean_size": 2.2}, "r²SCAN against HSE06": {"on_each_member's_sign": {"agree": 3, "disagree": 0}, "on_each_pair's_order": {"agree": 3, "disagree": 0}, "mean_difference": -0.433, "mean_absolute_difference_as_percent_of_the_mean_size": 1.6, "mean_absolute_difference_in_changes_between_members_as_percent_of_their_mean_size": 2.2}}}]}